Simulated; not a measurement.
{"material": "Pnma SrV₂O₆(001) on I4/mmm Li₂CN₂(101)", "family": "junctions of semiconductors and insulators", "design": {"substrate": "Li2CN2", "film": "SrV2O6", "fit": 1}, "method": "One abrupt interface between two stoichiometric slabs in vacuum, at 0 K, with the film strained to the substrate. Indices are on the axes of each space group's standard setting. Each crystal was relaxed beforehand in r²SCAN+rVV10 in VASP. The learned potential PET-MAD ranked its faces and endings, and with D3 chose the arrangement, and but for magnetic metals and some other magnets set the film's thinning and inner displacements and each slab's far face, which DFT holds as they are. r²SCAN+rVV10 in our DFT code (PAW, 480 eV, dipole correction) relaxed up to 6 Å on each side of the interface, and the same atoms of each slab alone, for up to three pairs of endings. The values are those of the pair with the highest work of separation less the cost of its two cuts, which is the potential's less what the bare slabs gain in DFT. Band edges are those of the unstrained bulk crystals in HSE06, plus any spin–orbit shift from r²SCAN in VASP, lined up by the atoms' potentials in each slab's middle, and followed to the interface along any field there.", "check_against_measurements": {"summary": "The valence offsets were compared with published measurements on 103 pairs, whatever face was measured, and the conduction offsets on 40, many of them derived from measured gaps. They were 0.91 and 0.93 eV off (root mean square). Half of the valence offsets were within 0.38 eV, but 19 missed by over 1 eV, and the worst by 3.9 eV. Sorted afterwards, those with a face that is said to be made neutral by a partly filled plane, or with a warning of a field, did no better than predicting no change, and those with a gap of over 6 eV were about 1.2 eV off. The work and the dipole are unchecked. About a fifth of the library was added after this comparison: most of its magnets, ordered alloys and semimetals, every crystal of over 24 atoms, and those with Pr, Nd or a noble gas.", "properties": {"valence offset": {"bar": "missed, with a mean error in a change of 0.92 eV, against a bar of 0.35 and 1.76 for predicting no change", "least_change_taken_as_resolved": "0.95 eV"}, "conduction offset": {"bar": "missed, with a mean error in a change of 0.70 eV, against a bar of 0.35 and 1.42 for predicting no change", "least_change_taken_as_resolved": "0.95 eV"}}}, "known_limit": "Our DFT code often warns that a k-mesh, which is shifted off Γ, lacks the crystal's symmetry. For 107 bulk crystals with that warning, the HSE06 gaps were within 0.1 eV of VASP's. Its effect on the slabs is untested.", "warnings": ["Only those faces of SrV₂O₆ that have small cells were tried, so it may have one of lower energy.", "Nothing tests how far the two crystals would react in time, or whether this interface could be grown. Other faces, endings or oxygen contents can give very different values."], "substrate": {"formula": "Li2CN2", "space_group": "I4/mmm", "lattice_lengths_A": [3.635, 3.635, 8.727], "face": "(101)", "cells_in_the_ending": 1, "outer_planes_before_relaxing": "Li, N at 0.4 Å, C at 0.8 Å, N at 1.3 Å", "on_the_relaxed_bare_face": "each element's outermost atom lies at a depth of 0.0 Å for Li, 0.3 Å for N and 0.7 Å for C", "hse06_gap_eV": 4.92, "r2scan_rvv10_gap_without_spin_orbit_coupling_eV": 3.94, "spin_orbit_coupling_included": false, "bare_ionisation_energy_eV": 5.17, "bare_electron_affinity_eV": 0.25}, "film": {"formula": "SrV2O6", "space_group": "Pnma", "lattice_lengths_A": [9.663, 3.646, 12.536], "face": "(001)", "cells_in_the_ending": 1, "outer_planes_before_relaxing": "O, VO₂ at 0.7 Å, SrVO at 1.2 Å, O at 2.4 Å", "on_the_relaxed_bare_face": "each element's outermost atom lies at a depth of 0.0 Å for O, 0.8 Å for V and 1.2 Å for Sr", "note": "The lattice lengths are the unstrained crystal's, and the bare levels the strained film's.", "hse06_gap_eV": 4.21, "r2scan_rvv10_gap_without_spin_orbit_coupling_eV": 2.97, "spin_orbit_coupling_included": true, "bare_ionisation_energy_eV": 8.26, "bare_electron_affinity_eV": 4.06}, "fit": "1 cell of SrV₂O₆(001) on 2 of Li₂CN₂(101), with [010] along [010], in 34.4 Å² and 114 atoms; the film is strained by −0.3% and −2.2% in the plane and +1.9% along its normal", "values": {"valence_offset_eV": -2.76, "conduction_offset_eV": -3.48, "work_of_separation_J_per_m2": 0.64, "shortest_distance_across_A": 1.97, "interface_dipole_eV": 0.33, "alignment": "staggered (type II), with the lower conduction edge in SrV₂O₆ and the higher valence edge in Li₂CN₂"}, "standard_errors": {}, "definitions": {"valence_offset_eV": "The film's valence edge less the substrate's.", "conduction_offset_eV": "The film's conduction edge less the substrate's.", "work_of_separation_J_per_m2": "The energy to part the interface into two relaxed slabs, with the film still strained.", "shortest_distance_across_A": "The shortest distance between an atom of the substrate and one of the film.", "interface_dipole_eV": "How far joining raises the film's levels against the substrate's, from where a common vacuum level puts them."}, "search": ["the learned potential PET-MAD, with D3's dispersion, relaxed 32 placings, and has a work of separation of 0.74 J/m² for this one", "Li₂CN₂ ends, before relaxing and in one cell of its face, in Li, N at 0.4 Å, C at 0.8 Å, N at 1.3 Å", "SrV₂O₆ ends, before relaxing and in one cell of its face, in O, VO₂ at 0.7 Å, SrVO at 1.2 Å, O at 2.4 Å"], "other_endings": [], "bonding": "shortest distance across 1.97 Å (O–Li, the film's atom first); contacts within 1.17 times their covalent radii and 0.7 Å of both atoms' shortest: O–Li 5.8 per nm² at 1.97–2.04 Å, Sr–N 2.9 per nm² at 2.70 Å", "structure": {"cell_A": [[3.635, 0.0, 0.0], [0.0, 9.454, 0.0], [0.0, 0.0, 51.2]], "symbols": "Li N C N Li Li N C N Li Li N C N Li Li N C N Li Li N C N Li Li N C N Li Li N C N Li Li N C N Li Li N C N Li Li N C N Li Li N C N Li Li N C N Li O O V O O Sr V O O O O V Sr O O V O O O O V O O Sr V O O O O V Sr O O V O O O O V O O Sr V O O O O V Sr O O V O O", "substrate_atoms": 60, "positions_from_the_learned_potential_A": [[1.82, 4.28, 6.52], [0.0, 3.52, 6.82], [0.0, 2.38, 7.24], [0.0, 1.23, 7.68], [1.82, 0.4, 8.08], [3.63, 1.14, 9.74], [1.82, 0.27, 10.13], [3.63, 3.86, 10.59], [0.0, 2.73, 11.05], [1.82, 1.85, 11.42], [0.0, 2.55, 13.1], [1.82, 1.67, 13.46], [1.82, 0.53, 13.93], [0.0, 4.12, 14.41], [1.82, 3.25, 14.77], [0.0, 3.94, 16.45], [1.82, 3.07, 16.82], [1.82, 1.93, 17.29], [1.82, 0.8, 17.76], [1.82, 4.64, 18.13], [1.82, 0.62, 19.81], [1.82, 4.51, 20.17], [1.82, 3.35, 20.57], [1.82, 2.2, 20.97], [0.0, 1.34, 21.39], [1.82, 2.03, 23.0], [0.0, 1.17, 23.36], [3.63, 0.18, 24.08], [1.82, 3.74, 23.94], [0.0, 2.92, 24.47], [0.0, 9.0, 6.52], [1.82, 8.25, 6.82], [1.82, 7.11, 7.24], [1.82, 5.96, 7.68], [0.0, 5.13, 8.08], [1.81, 5.87, 9.74], [3.63, 5.0, 10.13], [1.82, 8.59, 10.59], [1.82, 7.45, 11.05], [0.0, 6.58, 11.42], [1.82, 7.27, 13.1], [0.0, 6.4, 13.46], [0.0, 5.26, 13.93], [1.82, 8.85, 14.41], [0.0, 7.97, 14.77], [1.82, 8.67, 16.45], [0.0, 7.79, 16.82], [0.0, 6.66, 17.29], [0.0, 5.52, 17.76], [0.0, 9.37, 18.13], [0.0, 5.34, 19.81], [0.0, 9.17, 20.14], [0.0, 8.06, 20.67], [0.0, 6.95, 21.19], [1.82, 6.08, 21.62], [3.63, 7.0, 23.38], [1.81, 6.18, 23.75], [1.82, 4.95, 23.85], [3.63, 8.65, 24.82], [1.81, 7.69, 25.13], [3.62, 6.91, 44.68], [1.8, 8.96, 44.23], [3.62, 8.38, 43.92], [3.62, 1.02, 43.89], [1.8, 3.02, 43.86], [3.62, 4.74, 43.44], [1.81, 1.36, 43.46], [3.62, 8.06, 42.33], [1.8, 5.75, 41.99], [1.8, 1.12, 41.83], [3.62, 3.33, 41.41], [1.8, 6.07, 40.37], [3.62, 0.08, 40.29], [1.8, 7.7, 40.09], [3.62, 5.75, 39.92], [3.62, 3.73, 39.85], [1.8, 4.22, 39.55], [3.62, 2.29, 38.99], [1.8, 0.32, 38.42], [3.62, 7.86, 37.83], [1.8, 8.35, 37.53], [1.8, 6.34, 37.49], [3.62, 4.39, 37.36], [1.8, 2.56, 37.17], [3.62, 6.01, 37.02], [1.8, 8.7, 35.95], [3.62, 1.53, 35.63], [3.62, 6.26, 35.38], [1.8, 3.97, 35.07], [3.62, 1.28, 34.0], [1.8, 7.28, 33.85], [3.62, 9.11, 33.66], [1.8, 1.61, 33.52], [1.8, 3.62, 33.49], [3.62, 3.13, 33.18], [1.8, 5.05, 32.61], [3.62, 7.02, 32.03], [1.8, 8.94, 31.41], [3.62, 8.44, 31.12], [3.62, 0.99, 31.04], [1.8, 2.94, 30.91], [3.62, 4.76, 30.85], [1.8, 1.31, 30.58], [3.62, 8.04, 29.56], [1.8, 5.89, 29.33], [1.81, 1.0, 28.95], [3.62, 3.25, 28.8], [1.8, 6.06, 27.71], [3.62, 0.0, 27.48], [1.81, 7.67, 27.14], [3.62, 5.71, 27.26], [3.62, 3.69, 27.26], [1.8, 4.25, 26.98], [3.62, 2.31, 26.32]], "relaxed_positions_A": [[1.82, 4.28, 6.52], [0.0, 3.52, 6.82], [0.0, 2.38, 7.24], [0.0, 1.23, 7.68], [1.82, 0.4, 8.08], [3.63, 1.14, 9.74], [1.82, 0.27, 10.13], [3.63, 3.86, 10.59], [0.0, 2.73, 11.05], [1.82, 1.85, 11.42], [0.0, 2.55, 13.1], [1.82, 1.67, 13.46], [1.82, 0.53, 13.93], [0.0, 4.12, 14.41], [1.82, 3.25, 14.77], [0.0, 3.94, 16.45], [1.82, 3.07, 16.82], [1.82, 1.93, 17.29], [1.82, 0.8, 17.76], [1.82, 4.64, 18.13], [1.82, 0.62, 19.81], [1.82, 4.53, 20.2], [1.82, 3.37, 20.59], [1.82, 2.2, 20.97], [0.0, 1.35, 21.36], [1.82, 2.03, 22.97], [0.0, 1.16, 23.36], [3.63, 0.18, 24.09], [1.82, 3.71, 23.98], [0.0, 2.9, 24.45], [0.0, 9.0, 6.52], [1.82, 8.25, 6.82], [1.82, 7.11, 7.24], [1.82, 5.96, 7.68], [0.0, 5.13, 8.08], [1.81, 5.87, 9.74], [3.63, 5.0, 10.13], [1.82, 8.59, 10.59], [1.82, 7.45, 11.05], [0.0, 6.58, 11.42], [1.82, 7.27, 13.1], [0.0, 6.4, 13.46], [0.0, 5.26, 13.93], [1.82, 8.85, 14.41], [0.0, 7.97, 14.77], [1.82, 8.67, 16.45], [0.0, 7.79, 16.82], [0.0, 6.66, 17.29], [0.0, 5.52, 17.76], [0.0, 9.37, 18.13], [0.0, 5.34, 19.81], [0.0, 9.17, 20.16], [-0.0, 8.06, 20.7], [-0.0, 6.96, 21.24], [1.82, 6.09, 21.61], [3.63, 6.98, 23.35], [1.81, 6.16, 23.79], [1.82, 4.93, 23.89], [3.63, 8.66, 24.84], [1.81, 7.69, 25.11], [3.62, 6.9, 44.67], [1.8, 8.95, 44.22], [3.62, 8.37, 43.91], [3.62, 1.01, 43.88], [1.8, 3.0, 43.85], [3.62, 4.73, 43.43], [1.81, 1.35, 43.46], [3.62, 8.05, 42.33], [1.8, 5.74, 41.99], [1.81, 1.11, 41.82], [3.62, 3.32, 41.4], [1.8, 6.06, 40.37], [3.62, 0.07, 40.28], [1.8, 7.69, 40.08], [3.62, 5.74, 39.91], [3.62, 3.72, 39.84], [1.81, 4.21, 39.54], [3.62, 2.28, 38.98], [1.8, 0.31, 38.41], [3.62, 7.85, 37.82], [1.81, 8.34, 37.52], [1.81, 6.33, 37.48], [3.62, 4.38, 37.35], [1.81, 2.55, 37.16], [3.62, 6.0, 37.01], [1.8, 8.69, 35.94], [3.62, 1.52, 35.62], [3.62, 6.24, 35.37], [1.8, 3.96, 35.06], [3.62, 1.27, 33.99], [1.8, 7.27, 33.84], [3.62, 9.1, 33.65], [1.8, 1.6, 33.51], [1.8, 3.61, 33.48], [3.62, 3.12, 33.17], [1.8, 5.04, 32.6], [3.62, 7.01, 32.02], [1.8, 8.92, 31.42], [3.62, 8.43, 31.12], [3.62, 0.98, 31.06], [1.8, 2.93, 30.93], [3.62, 4.77, 30.8], [1.8, 1.31, 30.58], [3.62, 8.04, 29.56], [1.8, 5.87, 29.32], [1.81, 1.01, 28.96], [3.62, 3.24, 28.8], [1.8, 6.04, 27.69], [3.62, -0.02, 27.43], [1.81, 7.66, 27.15], [3.62, 5.7, 27.25], [3.62, 3.68, 27.25], [1.8, 4.23, 26.98], [3.62, 2.28, 26.33]], "largest_force_eV_per_A": 0.023}, "run_times": ["structure search with the learned potential PET-MAD and D3 (114 atoms): 307 s on 16 vCPUs (AMD EPYC).", "r²SCAN+rVV10 potentials and edges of a bulk crystal in our DFT code, 2 runs (5 to 36 atoms): 3 to 26 s each on 16 vCPUs (AMD EPYC, Intel Xeon).", "HSE06 band edges of a bulk crystal in our DFT code (5 atoms): 5 s on 16 vCPUs (AMD EPYC).", "HSE06 band edges of a bulk crystal in our DFT code (36 atoms): 17 s on 60 vCPUs (AMD EPYC).", "r²SCAN+rVV10 relaxation of a slab in our DFT code, 3 runs (54 to 114 atoms): 54 to 411 s each on 16 vCPUs (Intel Xeon).", "r²SCAN+rVV10 single point of a slab in our DFT code, 3 runs (54 to 114 atoms): 22 to 92 s each on 16 vCPUs (Intel Xeon)."]}